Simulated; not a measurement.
{"material": "I4₁/amd WB(001) on R-3m Ba₃Nb₂O₈(0001)", "family": "metals on semiconductors and insulators", "design": {"substrate": "Ba3Nb2O8", "film": "WB", "fit": 1}, "method": "One abrupt interface between two stoichiometric slabs in vacuum, at 0 K, with the film strained to the substrate. Indices are on the axes of each space group's standard setting. Each crystal was relaxed beforehand in r²SCAN+rVV10 in VASP. The learned potential PET-MAD ranked its faces and endings, and with D3 chose the arrangement, and but for magnetic metals and some other magnets set the film's thinning and inner displacements and each slab's far face, which DFT holds as they are. r²SCAN+rVV10 in our DFT code (PAW, 480 eV, dipole correction) relaxed up to 6 Å on each side of the interface, and the same atoms of each slab alone, for up to three pairs of endings. The values are those of the pair with the highest work of separation less the cost of its two cuts, which is the potential's less what the bare slabs gain in DFT. Band edges are those of the unstrained bulk crystals in HSE06, plus any spin–orbit shift from r²SCAN in VASP, lined up by the atoms' potentials in each slab's middle, and followed to the interface along any field there.", "check_against_measurements": {"summary": "The barriers were compared with published measurements on 249 pairs, whatever face was measured and with a pair's two barriers related by its measured gap, and were 0.45 eV off for electrons and 0.53 for holes (root mean square), with the largest misses on wide gaps. Their differences between two substrates under one metal beat predicting none, though for electrons only narrowly without the gaps of over 5 eV, but those between two metals on one substrate didn't: they were 0.44 eV off against 0.38, though 70% of those measured at 0.2 eV or more had the right sign. The works were compared with those of 62 pairs, mostly from liquid drops on ceramics or glass and then raised by 28% (the median by which the solid metals' calculated surface energies exceed their liquids' measured surface tensions), and were 0.76 J/m² too high on average, most of all on nitrides, SiC and diamond, and their differences were worse than predicting none (1.04 against 0.54 J/m²). The dipole is unchecked. Where two metals' barriers were calculated to differ by 0.65 eV or more, the measured difference was typically a third of that, so a ranking of metals is the calculation's, and may not hold in real contacts. The 25 electron barriers that were calculated at 0.6 eV or less, with 1.5 eV or more for holes, were 0.5 eV too low on average. About a fifth of the library was added after this comparison: most of its magnets, ordered alloys and semimetals, every crystal of over 24 atoms, and those with Pr, Nd or a noble gas. Eleven electron barriers with those metals, seven of them Cr's, were then 0.77 eV off, or 0.43 without Cr on BN, which was 2.2 eV too low. Three more were stopped unfinished.", "properties": {"electron barrier": {"bar": "missed, with an error in a change of substrate of 0.63 eV, against a bar of 0.40 and 1.31 for predicting no change", "least_change_taken_as_resolved": "0.65 eV"}, "hole barrier": {"bar": "missed, with an error in a change of substrate of 0.80 eV, against a bar of 0.40 and 1.71 for predicting no change", "least_change_taken_as_resolved": "0.8 eV"}}, "failed": {"a barrier's change between two metals on one substrate": "an error of 0.44 eV, against a bar of 0.40 and 0.38 for predicting no change", "work of separation": "an error in a change of 1.04 J/m², against a bar of 0.45 and 0.54 for predicting no change"}}, "known_limit": "Against measurements of liquid metals on crystals with a gap, this method's works of separation did worse than predicting no change. They are those of ideal, clean faces, and can be many times the measured ones, above all on diamond, SiC and nitrides. Our DFT code often warns that a k-mesh, which is shifted off Γ, lacks the crystal's symmetry. For 107 bulk crystals with that warning, the HSE06 gaps were within 0.1 eV of VASP's. Its effect on the slabs is untested.", "warnings": ["Nothing tests how far the two crystals would react in time, or whether this interface could be grown. Other faces, endings or oxygen contents can give very different values."], "substrate": {"formula": "Ba3Nb2O8", "space_group": "R-3m", "lattice_lengths_A": [6.006, 6.006, 21.349], "face": "(0001)", "cells_in_the_ending": 1, "outer_planes_before_relaxing": "Ba, O₃ at 0.7 Å, Nb at 1.3 Å, O at 2.6 Å", "on_the_relaxed_bare_face": "each element's outermost atom lies at a depth of 0.0 Å for Ba, 0.5 Å for O and 1.2 Å for Nb", "hse06_gap_eV": 6.19, "r2scan_rvv10_gap_without_spin_orbit_coupling_eV": 5.24, "spin_orbit_coupling_included": true, "bare_ionisation_energy_eV": 5.44, "bare_electron_affinity_eV": -0.75}, "film": {"formula": "WB", "space_group": "I4_1/amd", "lattice_lengths_A": [3.123, 3.123, 16.836], "face": "(001)", "cells_in_the_ending": 1, "outer_planes_before_relaxing": "B, W at 0.7 Å, W at 2.5 Å", "on_the_relaxed_bare_face": "each element's outermost atom lies at a depth of 0.0 Å for B and 0.5 Å for W", "note": "The lattice lengths are the unstrained crystal's, and the bare levels the strained film's.", "bare_work_function_eV": 4.65}, "fit": "10 cells of WB(001) on 3 of Ba₃Nb₂O₈(0001), with [100] along [1-210], in 93.7 Å² and 237 atoms; the film is strained by −0.1% and −3.9% in the plane and +1.9% along its normal", "values": {"electron_barrier_eV": 4.31, "hole_barrier_eV": 1.88, "work_of_separation_J_per_m2": 0.38, "shortest_distance_across_A": 3.27, "interface_dipole_eV": 1.09}, "standard_errors": {}, "definitions": {"electron_barrier_eV": "The substrate's conduction edge less the Fermi level.", "hole_barrier_eV": "The Fermi level less the substrate's valence edge.", "work_of_separation_J_per_m2": "The energy to part the interface into two relaxed slabs, with the film still strained.", "shortest_distance_across_A": "The shortest distance between an atom of the substrate and one of the film.", "interface_dipole_eV": "How far joining raises the film's levels against the substrate's, from where a common vacuum level puts them."}, "search": ["the learned potential PET-MAD, with D3's dispersion, relaxed 32 placings, and has a work of separation of 0.50 J/m² for this one", "Ba₃Nb₂O₈ ends, before relaxing and in one cell of its face, in Ba, O₃ at 0.7 Å, Nb at 1.3 Å, O at 2.6 Å", "WB ends, before relaxing and in one cell of its face, in B, W at 0.7 Å, W at 2.5 Å"], "other_endings": [], "bonding": "shortest distance across 3.27 Å (B–Ba, the film's atom first); contacts within 1.17 times their covalent radii and 0.7 Å of both atoms' shortest: B–Ba 3.2 per nm² at 3.27–3.48 Å, W–Ba 3.2 per nm² at 3.62–3.86 Å", "structure": {"cell_A": [[6.006, 0.0, 0.0], [-3.003, 15.604, 0.0], [0.0, 0.0, 48.0]], "symbols": "Ba O O O Nb O Ba O Nb O O O Ba Ba O O O Nb O Ba O Nb O O O Ba Ba O O O Nb O Ba O Nb O O O Ba Ba O O O Nb O Ba O Nb O O O Ba Ba O O O Nb O Ba O Nb O O O Ba Ba O O O Nb O Ba O Nb O O O Ba Ba O O O Nb O Ba O Nb O O O Ba Ba O O O Nb O Ba O Nb O O O Ba Ba O O O Nb O Ba O Nb O O O Ba B W W B B W W B B W W B B W W B B W W B B W W B B W W B B W W B B W W B B W W B B W W B B W W B B W W B B W W B B W W B B W W B B W W B B W W B B W W B B W W B B W W B B W W B B W W B B W W B B W W B B W W B B W W B B W W B B W W B B W W B", "substrate_atoms": 117, "positions_from_the_learned_potential_A": [[3.0, 5.2, 6.89], [4.67, 2.22, 7.49], [1.75, 2.94, 7.5], [-0.41, 5.25, 7.47], [3.0, 1.73, 8.11], [3.01, 5.19, 9.33], [-0.01, 3.48, 9.54], [3.01, 1.7, 9.95], [3.0, 5.2, 11.17], [1.5, 4.33, 11.79], [4.51, 4.33, 11.79], [0.0, 1.74, 11.79], [3.0, 1.73, 12.49], [-0.0, 3.47, 13.88], [1.51, 0.87, 14.58], [4.5, 0.87, 14.58], [3.0, 3.46, 14.58], [3.0, 5.2, 15.2], [-0.0, 3.47, 16.44], [3.0, 1.73, 16.74], [0.0, 0.0, 17.04], [0.0, 3.47, 18.28], [4.5, 2.6, 18.9], [1.51, 2.6, 18.9], [3.0, 0.01, 18.9], [0.0, 0.0, 19.6], [3.0, 1.73, 21.0], [1.51, 4.34, 21.69], [4.5, 4.34, 21.69], [0.0, 1.73, 21.69], [-0.0, 3.47, 22.32], [3.24, 1.85, 23.53], [2.87, 15.51, 24.0], [-0.0, 3.65, 24.15], [3.0, 1.73, 25.37], [1.25, 1.31, 25.8], [4.17, 0.49, 26.07], [3.38, 3.38, 26.08], [0.03, 3.53, 26.63], [-0.0, 10.4, 6.89], [1.67, 7.42, 7.49], [-1.26, 8.14, 7.5], [2.59, 10.45, 7.47], [-0.0, 6.93, 8.11], [0.01, 10.39, 9.33], [3.0, 8.68, 9.54], [0.01, 6.9, 9.95], [0.0, 10.4, 11.17], [-1.51, 9.53, 11.79], [1.51, 9.53, 11.79], [3.0, 6.94, 11.79], [0.0, 6.94, 12.49], [3.0, 8.67, 13.88], [4.51, 6.07, 14.58], [1.5, 6.07, 14.58], [0.0, 8.66, 14.58], [0.0, 10.4, 15.2], [3.0, 8.67, 16.44], [0.0, 6.94, 16.74], [3.0, 5.2, 17.04], [3.0, 8.67, 18.28], [1.5, 7.8, 18.9], [-1.5, 7.8, 18.9], [0.0, 5.21, 18.9], [3.0, 5.2, 19.6], [-0.0, 6.94, 21.0], [-1.5, 9.54, 21.69], [1.5, 9.54, 21.69], [3.0, 6.93, 21.69], [3.0, 8.67, 22.32], [0.05, 7.13, 23.48], [3.05, 5.11, 23.97], [3.06, 8.71, 24.16], [0.05, 6.95, 25.33], [4.42, 6.35, 25.93], [1.37, 5.81, 25.91], [0.39, 8.61, 26.03], [3.02, 8.55, 26.65], [3.0, 15.6, 6.89], [-1.33, 12.63, 7.49], [1.75, 13.34, 7.5], [2.59, 0.05, 7.47], [3.0, 12.13, 8.11], [-2.99, 15.59, 9.33], [-0.01, 13.88, 9.54], [3.01, 12.11, 9.95], [0.0, 0.0, 11.17], [1.5, 14.73, 11.79], [-1.5, 14.73, 11.79], [0.0, 12.14, 11.79], [3.0, 12.14, 12.49], [-0.0, 13.87, 13.88], [1.51, 11.27, 14.58], [-1.51, 11.27, 14.58], [3.0, 13.86, 14.58], [-3.0, 15.6, 15.2], [-0.0, 13.87, 16.44], [3.0, 12.14, 16.74], [0.0, 10.4, 17.04], [-0.0, 13.87, 18.28], [-1.51, 13.0, 18.9], [1.51, 13.0, 18.9], [3.0, 10.41, 18.9], [0.0, 10.4, 19.6], [3.0, 12.14, 21.0], [1.51, 14.74, 21.69], [-1.51, 14.74, 21.69], [-0.0, 12.13, 21.69], [-0.0, 13.87, 22.32], [3.27, 12.18, 23.51], [-0.1, 10.3, 23.95], [0.11, 13.99, 24.15], [3.02, 12.09, 25.35], [1.29, 11.63, 25.79], [-1.79, 10.87, 26.04], [-2.61, 13.76, 26.03], [0.02, 13.79, 26.64], [2.07, 2.38, 41.11], [0.56, 0.82, 40.61], [2.07, 2.38, 38.76], [0.56, 3.94, 38.1], [0.57, 2.38, 37.01], [5.07, 0.82, 36.31], [0.56, 2.38, 34.5], [2.07, 3.94, 33.78], [0.56, 3.94, 32.72], [5.07, 2.38, 32.04], [0.57, 3.94, 30.2], [5.07, 2.38, 29.68], [5.07, 2.38, 41.11], [3.57, 0.82, 40.61], [5.07, 2.38, 38.76], [3.57, 3.94, 38.1], [3.57, 2.38, 37.01], [2.07, 0.82, 36.31], [3.57, 2.38, 34.5], [5.07, 3.94, 33.78], [3.57, 3.94, 32.71], [2.07, 2.38, 32.04], [3.57, 3.94, 30.17], [2.06, 2.38, 29.68], [2.07, 5.5, 41.11], [0.56, 3.94, 40.61], [2.07, 5.5, 38.76], [0.56, 7.06, 38.1], [0.57, 5.5, 37.01], [5.07, 3.94, 36.31], [0.56, 5.5, 34.5], [2.07, 7.06, 33.78], [0.56, 7.06, 32.71], [-0.94, 5.5, 32.04], [0.56, 7.06, 30.19], [-0.93, 5.5, 29.68], [-0.94, 5.5, 41.11], [3.57, 3.94, 40.61], [-0.94, 5.5, 38.76], [3.57, 7.06, 38.1], [3.57, 5.5, 37.01], [2.07, 3.94, 36.31], [3.57, 5.5, 34.51], [-0.94, 7.06, 33.78], [3.57, 7.06, 32.72], [2.07, 5.5, 32.05], [3.57, 7.05, 30.19], [2.06, 5.5, 29.68], [2.07, 8.62, 41.11], [0.56, 7.06, 40.61], [2.07, 8.62, 38.76], [0.56, 10.18, 38.1], [0.57, 8.62, 37.01], [-0.94, 7.06, 36.31], [0.56, 8.62, 34.5], [2.07, 10.18, 33.78], [0.56, 10.18, 32.71], [-0.94, 8.62, 32.04], [0.56, 10.18, 30.19], [-0.94, 8.62, 29.68], [-0.94, 8.62, 41.11], [3.57, 7.06, 40.61], [-0.94, 8.62, 38.76], [3.57, 10.18, 38.1], [3.57, 8.62, 37.01], [2.07, 7.06, 36.31], [3.57, 8.62, 34.51], [-0.94, 10.18, 33.78], [3.57, 10.18, 32.72], [2.07, 8.62, 32.04], [3.57, 10.19, 30.18], [2.06, 8.62, 29.7], [2.07, 11.74, 41.11], [0.56, 10.18, 40.61], [2.07, 11.74, 38.76], [0.56, 13.31, 38.1], [0.57, 11.74, 37.01], [-0.94, 10.18, 36.31], [0.56, 11.74, 34.51], [2.07, 13.3, 33.78], [0.56, 13.3, 32.72], [-0.94, 11.74, 32.04], [0.57, 13.3, 30.2], [-0.93, 11.74, 29.68], [-0.94, 11.74, 41.11], [3.57, 10.18, 40.61], [-0.94, 11.74, 38.76], [-2.44, 13.31, 38.1], [3.57, 11.74, 37.01], [2.07, 10.18, 36.31], [3.57, 11.74, 34.51], [-0.94, 13.3, 33.78], [-2.44, 13.3, 32.71], [2.07, 11.74, 32.05], [-2.44, 13.3, 30.18], [2.06, 11.74, 29.69], [2.07, 14.87, 41.11], [0.56, 13.3, 40.61], [2.07, 14.86, 38.76], [3.57, 0.82, 38.1], [0.57, 14.86, 37.01], [-0.94, 13.3, 36.31], [0.56, 14.87, 34.5], [5.07, 0.82, 33.77], [3.57, 0.82, 32.71], [-0.94, 14.86, 32.04], [3.57, 0.82, 30.17], [-0.94, 14.86, 29.68], [-0.94, 14.87, 41.11], [-2.44, 13.3, 40.61], [-0.94, 14.86, 38.76], [0.56, 0.82, 38.1], [-2.44, 14.86, 37.01], [2.07, 13.3, 36.31], [-2.44, 14.87, 34.5], [2.06, 0.82, 33.77], [0.56, 0.82, 32.7], [2.06, 14.86, 32.04], [0.56, 0.81, 30.18], [2.06, 14.86, 29.69]], "relaxed_positions_A": [[3.0, 5.2, 6.89], [4.67, 2.22, 7.49], [1.75, 2.94, 7.5], [-0.41, 5.25, 7.47], [3.0, 1.73, 8.11], [3.01, 5.19, 9.33], [-0.01, 3.48, 9.54], [3.01, 1.7, 9.95], [3.0, 5.2, 11.17], [1.5, 4.33, 11.79], [4.51, 4.33, 11.79], [0.0, 1.74, 11.79], [3.0, 1.73, 12.49], [0.0, 3.47, 13.88], [1.51, 0.87, 14.58], [4.5, 0.87, 14.58], [3.0, 3.46, 14.58], [3.0, 5.2, 15.2], [0.0, 3.47, 16.44], [3.0, 1.73, 16.74], [0.0, 0.0, 17.04], [0.0, 3.47, 18.28], [4.5, 2.6, 18.9], [1.51, 2.6, 18.9], [3.0, 0.01, 18.9], [0.0, 0.0, 19.6], [3.0, 1.73, 21.0], [1.51, 4.34, 21.69], [4.5, 4.34, 21.69], [0.0, 1.73, 21.69], [-0.0, 3.48, 22.3], [3.39, 1.86, 23.68], [2.81, 15.53, 23.98], [0.0, 3.74, 24.13], [2.99, 1.72, 25.49], [1.19, 1.36, 25.79], [4.08, 0.47, 26.29], [3.34, 3.38, 26.23], [0.04, 3.64, 26.56], [-0.0, 10.4, 6.89], [1.67, 7.42, 7.49], [-1.26, 8.14, 7.5], [2.59, 10.45, 7.47], [-0.0, 6.93, 8.11], [0.01, 10.39, 9.33], [3.0, 8.68, 9.54], [0.01, 6.9, 9.95], [0.0, 10.4, 11.17], [-1.51, 9.53, 11.79], [1.51, 9.53, 11.79], [3.0, 6.94, 11.79], [0.0, 6.94, 12.49], [3.0, 8.67, 13.88], [4.51, 6.07, 14.58], [1.5, 6.07, 14.58], [0.0, 8.66, 14.58], [0.0, 10.4, 15.2], [3.0, 8.67, 16.44], [0.0, 6.94, 16.74], [3.0, 5.2, 17.04], [3.0, 8.67, 18.28], [1.5, 7.8, 18.9], [-1.5, 7.8, 18.9], [0.0, 5.21, 18.9], [3.0, 5.2, 19.6], [0.0, 6.94, 21.0], [-1.5, 9.54, 21.69], [1.5, 9.54, 21.69], [3.0, 6.93, 21.69], [3.0, 8.67, 22.3], [0.07, 7.28, 23.53], [3.08, 5.07, 23.92], [3.09, 8.75, 24.15], [0.09, 6.98, 25.35], [4.51, 6.23, 25.95], [1.48, 5.89, 25.91], [0.33, 8.6, 26.17], [3.06, 8.45, 26.56], [3.0, 15.6, 6.89], [-1.33, 12.63, 7.49], [1.75, 13.34, 7.5], [2.59, 0.05, 7.47], [3.0, 12.13, 8.11], [-2.99, 15.59, 9.33], [-0.01, 13.88, 9.54], [3.01, 12.11, 9.95], [0.0, 0.0, 11.17], [1.5, 14.73, 11.79], [-1.5, 14.73, 11.79], [0.0, 12.14, 11.79], [3.0, 12.14, 12.49], [0.0, 13.87, 13.88], [1.51, 11.27, 14.58], [-1.51, 11.27, 14.58], [3.0, 13.86, 14.58], [-3.0, 15.6, 15.2], [0.0, 13.87, 16.44], [3.0, 12.14, 16.74], [0.0, 10.4, 17.04], [0.0, 13.87, 18.28], [-1.51, 13.0, 18.9], [1.51, 13.0, 18.9], [3.0, 10.41, 18.9], [0.0, 10.4, 19.6], [3.0, 12.14, 21.0], [1.51, 14.74, 21.69], [-1.51, 14.74, 21.69], [0.0, 12.13, 21.69], [-0.01, 13.87, 22.31], [3.45, 12.12, 23.59], [-0.14, 10.27, 23.9], [0.18, 14.06, 24.14], [3.04, 12.04, 25.4], [1.28, 11.58, 25.74], [-1.82, 10.84, 26.22], [-2.66, 13.72, 26.12], [0.02, 13.7, 26.57], [2.06, 2.38, 41.03], [0.56, 0.82, 40.54], [2.06, 2.38, 38.69], [0.56, 3.94, 38.03], [0.56, 2.38, 36.94], [5.07, 0.82, 36.23], [0.56, 2.38, 34.41], [2.06, 3.94, 33.7], [0.56, 3.93, 32.64], [5.06, 2.37, 31.95], [0.56, 3.94, 30.13], [5.07, 2.38, 29.65], [5.07, 2.38, 41.03], [3.57, 0.82, 40.54], [5.07, 2.38, 38.69], [3.57, 3.94, 38.03], [3.57, 2.38, 36.94], [2.06, 0.82, 36.23], [3.57, 2.38, 34.42], [5.07, 3.94, 33.71], [3.57, 3.94, 32.64], [2.07, 2.37, 31.95], [3.56, 3.94, 30.08], [2.06, 2.38, 29.63], [2.06, 5.5, 41.03], [0.56, 3.94, 40.54], [2.06, 5.5, 38.69], [0.56, 7.06, 38.03], [0.56, 5.5, 36.94], [5.07, 3.94, 36.23], [0.56, 5.5, 34.41], [2.06, 7.06, 33.71], [0.56, 7.06, 32.64], [-0.94, 5.5, 31.95], [0.56, 7.06, 30.1], [-0.93, 5.5, 29.64], [-0.94, 5.5, 41.03], [3.57, 3.94, 40.54], [-0.94, 5.5, 38.69], [3.57, 7.06, 38.03], [3.57, 5.5, 36.94], [2.06, 3.94, 36.23], [3.57, 5.5, 34.42], [-0.94, 7.06, 33.71], [3.57, 7.06, 32.64], [2.07, 5.5, 31.95], [3.57, 7.05, 30.12], [2.06, 5.5, 29.64], [2.06, 8.62, 41.03], [0.56, 7.06, 40.54], [2.06, 8.62, 38.69], [0.56, 10.18, 38.03], [0.56, 8.62, 36.94], [-0.94, 7.06, 36.23], [0.56, 8.62, 34.42], [2.06, 10.18, 33.71], [0.56, 10.18, 32.64], [-0.94, 8.62, 31.95], [0.56, 10.18, 30.09], [-0.94, 8.62, 29.64], [-0.94, 8.62, 41.03], [3.57, 7.06, 40.54], [-0.94, 8.62, 38.69], [3.57, 10.18, 38.03], [3.57, 8.62, 36.94], [2.06, 7.06, 36.23], [3.57, 8.62, 34.42], [-0.94, 10.18, 33.71], [3.57, 10.18, 32.65], [2.06, 8.62, 31.96], [3.57, 10.19, 30.1], [2.06, 8.62, 29.68], [2.06, 11.74, 41.03], [0.56, 10.18, 40.54], [2.06, 11.74, 38.69], [0.56, 13.3, 38.03], [0.56, 11.74, 36.94], [-0.94, 10.18, 36.23], [0.56, 11.74, 34.42], [2.06, 13.3, 33.7], [0.56, 13.3, 32.64], [-0.94, 11.74, 31.95], [0.56, 13.3, 30.13], [-0.93, 11.75, 29.64], [-0.94, 11.74, 41.03], [3.57, 10.18, 40.54], [-0.94, 11.74, 38.69], [-2.44, 13.3, 38.03], [3.57, 11.74, 36.94], [2.06, 10.18, 36.23], [3.57, 11.74, 34.42], [-0.94, 13.3, 33.7], [-2.44, 13.3, 32.64], [2.07, 11.74, 31.95], [-2.45, 13.3, 30.09], [2.06, 11.74, 29.63], [2.06, 14.86, 41.03], [0.56, 13.3, 40.54], [2.06, 14.86, 38.69], [3.57, 0.82, 38.03], [0.56, 14.86, 36.94], [-0.94, 13.3, 36.23], [0.56, 14.86, 34.42], [5.07, 0.82, 33.71], [3.57, 0.82, 32.64], [-0.94, 14.87, 31.95], [3.57, 0.82, 30.07], [-0.94, 14.86, 29.66], [-0.94, 14.86, 41.03], [-2.44, 13.3, 40.54], [-0.94, 14.86, 38.69], [0.56, 0.82, 38.03], [-2.44, 14.86, 36.94], [2.06, 13.3, 36.23], [-2.44, 14.86, 34.42], [2.06, 0.82, 33.71], [0.56, 0.82, 32.64], [2.07, 14.87, 31.95], [0.56, 0.81, 30.09], [2.06, 14.86, 29.64]], "largest_force_eV_per_A": 0.071}, "run_times": ["structure search with the learned potential PET-MAD and D3 (237 atoms): 333 s on 16 vCPUs (Intel Xeon).", "r²SCAN+rVV10 potentials and edges of a bulk crystal in our DFT code (13 atoms): 6 s on 16 vCPUs (AMD EPYC).", "HSE06 band edges of a bulk crystal in our DFT code (13 atoms): 11 s on 16 vCPUs (AMD EPYC).", "r²SCAN+rVV10 relaxation of a slab in our DFT code, 3 runs (117 to 237 atoms): 131 to 1,405 s each on 16 vCPUs (Intel Xeon).", "r²SCAN+rVV10 single point of a slab in our DFT code (237 atoms): 279 s on 60 vCPUs (Intel Xeon).", "r²SCAN+rVV10 single point of a slab in our DFT code, 2 runs (117 to 120 atoms): 29 to 100 s each on 16 vCPUs (AMD EPYC, Intel Xeon)."]}